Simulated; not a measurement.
{"reaction": "RuCl2(CO)2 + HCl → RuHCl3(CO)2", "what": "Oxidative addition in the gas: the metal inserts into the Cl–H bond of HCl.", "about": "One reaction of two uncharged molecules in the gas. The first is a precursor for atomic layer or chemical vapour deposition, a fragment of one or the product of its earlier exchanges, and the other a co-reactant, etchant, by-product or radical that it may meet. Such reactions run where doses overlap, and are only analogues of those on a surface. The reaction was listed by rule, so the same pair may react faster in another way, and its molecules may never have been made. Each is taken as a monomer, though some, such as BH3 and many of Al's, dimerise. Formulas show which atoms are joined, and no multiple bonds.", "method": {"program": "PySCF 2.15.1, in Gaussian basis sets with density fitting. Elements beyond Kr have scalar-relativistic core potentials, and lighter ones no relativity.", "search": "The learned potential OrbMol-v2 searched each molecule's shapes, conformers and spins. It sought the path from random guesses with the bonds half made, and by drawing the free molecules together, and followed each saddle down on both sides. Isomers of one complex are taken to interconvert freely.", "structures": "The lowest few forms of each molecule and the lowest path's saddles were relaxed in ωB97X-D3(BJ), in def2-TZVP with def2-SVP on C and H. So were that path's intermediates, and the reactants' complex and the deepest one where the potential binds them by over 34 kJ/mol, in one whole spin. That functional also gave the harmonic vibrations (by finite differences), the dipoles, the Mayer bond orders and the Hirshfeld charges, whose free atoms are spherical, spin-restricted Hartree–Fock ones.", "energies": "Single points on those structures in def2-TZVPD, with no counterpoise correction. ωB97M-V is the main method, and each molecule has the spin that is lowest in it. Open shells are unrestricted, and so is a singlet saddle, pair's complex or molecule with a partly filled d shell, where ωB97X-D3(BJ) finds that lower. Those states were tested for stability only in that functional, from which the others start. The d⁰ molecules of Cr, Ru and Os were tested too, unless a doubt says otherwise, but are taken as open shells only where all four functionals prefer that by 8 kJ/mol or more, since exact exchange favours it. Other singlet molecules are restricted and untested. r²SCAN has no exact exchange, and usually puts barriers too low. Spin–orbit coupling is left out, but for the levels of free O, OH and halogen atoms, which are from separate first-order PBE0 runs in our DFT code.", "CCSD(T)": "On restricted Hartree–Fock orbitals with a frozen core, in def2-TZVPP, plus MP2's change on going to def2-QZVPP. It isn't extrapolated to a complete basis. Transition metals' outer s and p shells, and the d shells of Ga to Br and In to I, are correlated in these valence bases with no counterpoise correction, which overbinds their saddles and complexes (by up to 26 kJ/mol, or 39%, in a few tests in MP2).", "thermal_terms": "Ideal gases at 1 bar, of rigid rotors with unscaled harmonic vibrations, each in one conformer. The entropy of modes under about 100 cm⁻¹ is damped by Grimme's formula. All the methods share these terms.", "rates": "Transition-state theory from the free reactants over each saddle, with Eckart's tunnelling. That is in series with their meeting, as hard spheres 5 Å across, and with the products' parting, by detailed balance with such a meeting (or for a single product, with its falling apart at kT/h). They're forward rates, in the limit of high pressure, with any complex in a steady state. An error of 10 kJ/mol changes one eightfold at 300 °C. The shared entropies' error can be tenfold too, and isn't in the spread."}, "known_errors": ["Against measurements on small molecules, ωB97M-V missed three of our five marks. Its reaction enthalpies are off by 7 kJ/mol on average (8%) in 27 cases with no transition metal, which passed, and by 20 (24%) in 14 with one, which missed. Its 16 rates of abstraction are off threefold on average, which passed. Its 12 other rates are off twentyfold, and their changes between like cases by 106%, which missed. The worst are its only two of transition metals: Ti(NMe2)4 with NH3 is ten million times too slow, for no known reason, and Fe(CO)4 with H2, which changes spin, 20,000 times too fast. Its 20 activation energies are off by 7 kJ/mol (42%), which missed. In that order CCSD(T), which lacks that Ti case, is off by 6%, 16%, elevenfold, eightfold and 21%. Four more cases have no calculated rate. Nearly all the rates are of silanes and germanes, and none is of Mo, W, Ru, Rh or Ir, nor of an exchange between centres, a silylation, an addition to an oxo or a transfer of O.", "In 47 random cases with a rate, most of them small, a separate search from other random starts gave one over ten times higher in 1 (2%), by 300,000 times, and over ten times lower in 2.", "DFT refines only the potential's lowest saddle for a stage, unless that fails. "], "molecules": {"RuCl2(CO)2": {"spin": "singlet", "charges_e": ["Ru +0.47"], "dipole_D": 1.13, "symmetry_number": 2}, "HCl": {"spin": "singlet", "reacting_bonds": ["Cl–H 1.28 Å, order 0.99"], "charges_e": ["Cl -0.13"], "dipole_D": 1.26, "symmetry_number": 1}, "RuHCl3(CO)2": {"spin": "singlet", "reacting_bonds": ["Ru–Cl 2.31 Å, order 0.88", "Ru–H 1.55 Å, order 0.83"], "charges_e": ["Ru +0.41"], "dipole_D": 4.62, "symmetry_number": 1}}, "the_parted_bond_in_the_product": "Cl–H 3.17 Å, order 0.00", "reaction_enthalpy_at_298_K_kJ_mol": {"ωB97M-V": 62.4, "PW6B95-D3(BJ)": 67.3, "PBE0-D3(BJ)": 66.2, "r²SCAN-D4": 52.9, "CCSD(T)": 53.8, "range": "14.4 kJ/mol, 24% of their mean size", "signs": "agree"}, "of_which_zero_point_kJ_mol": 7.1, "reaction_entropy_at_298_K_J_mol_K": -137.3, "ωB97M-V_reaction_free_energy_at_1_bar_kJ_mol": {"100 °C": 113.7, "200 °C": 127.5, "300 °C": 141.1, "400 °C": 154.6}, "paths": [{"whole_spin": "singlet", "tries": 192, "path": "The lowest found. A lower one may exist.", "stages": [{"saddle_between": "the reactants' complex and the product, by descents in DFT", "imaginary_mode_cm-1": "393i", "enthalpy_over_the_free_reactants_at_298_K_kJ_mol": {"ωB97M-V": 66.2, "PW6B95-D3(BJ)": 69.7, "PBE0-D3(BJ)": 66.4, "r²SCAN-D4": 55.3, "CCSD(T)": 56.1, "range": "14.4 kJ/mol, 23% of their mean size", "signs": "agree"}, "of_which_zero_point_kJ_mol": 2.2, "entropy_at_298_K_J_mol_K": -141.4, "parting": ["Cl–H 1.90 Å, order 0.20"], "forming": ["Ru–Cl 2.32 Å, order 0.83", "Ru–H 1.57 Å, order 0.69"], "charge_on_the_first_reactants_atoms_e": 0.13, "structure_Å": "Ru 0.00 0.00 0.00; C -1.39 1.22 0.66; O -2.20 1.90 1.06; C -0.97 -0.98 -1.23; O -1.54 -1.59 -2.00; Cl 1.69 -1.50 -0.44; Cl -1.01 -1.50 1.46; Cl 1.44 1.67 -0.73; H -0.27 0.99 -1.19"}], "lowest_complexes_found": [{"what": "the reactants' complex", "enthalpy_over_the_free_reactants_at_298_K_kJ_mol": {"ωB97M-V": -66.1, "PW6B95-D3(BJ)": -59.8, "PBE0-D3(BJ)": -61.0, "r²SCAN-D4": -56.5, "range": "9.6 kJ/mol, 16% of their mean size", "signs": "agree"}, "entropy_at_298_K_J_mol_K": -130.8, "parting": ["Cl–H 1.31 Å, order 0.89"], "forming": ["Ru–Cl 2.49 Å, order 0.42", "Ru–H 2.74 Å, order 0.00"], "charge_on_the_first_reactants_atoms_e": -0.18}]}], "rates": {"°C": [100, 200, 300, 400], "log10_rate_constant_cm3_per_molecule_and_s": {"ωB97M-V": [-23.1, -21.0, -19.5, -18.5], "PW6B95-D3(BJ)": [-23.6, -21.4, -19.9, -18.8], "PBE0-D3(BJ)": [-23.3, -21.1, -19.7, -18.6], "r²SCAN-D4": [-21.6, -19.8, -18.6, -17.7], "CCSD(T)": [-21.7, -19.9, -18.6, -17.7], "range": [2.0, 1.6, 1.3, 1.1]}, "ωB97M-V_log10_chance_per_collision": [-13.7, -11.6, -10.2, -9.2], "ωB97M-V_limited_at_300_°C_by": "a saddle", "ωB97M-V_tunnelling_factor_at_the_highest_saddle": [1.1, 1.1, 1.0, 1.0]}, "doubts": ["A single product has to lose its energy in collisions, so at a reactor's low pressure the rate can be far lower, or the product may fall apart in another way."], "run_times": ["search over shapes, conformers and spins, with the learned potential OrbMol-v2, 3 runs (2 to 9 atoms): 10 to 55 s each on 4 vCPUs (AMD EPYC, Intel Xeon).", "ωB97X-D3(BJ) relaxations and vibrations, and single points in four functionals, in PySCF, 2 runs (7 to 9 atoms): 1,978 to 2,445 s each on 16 vCPUs (AMD EPYC).", "ωB97X-D3(BJ) relaxations and vibrations, and single points in four functionals, in PySCF (2 atoms): 8 s on 4 vCPUs (AMD EPYC).", "search for a reaction's path, with the learned potential OrbMol-v2, 2 runs (9 atoms): 176 to 248 s each on 16 vCPUs (AMD EPYC, Intel Xeon).", "ωB97X-D3(BJ) saddle search and vibrations, and single points in four functionals, in PySCF (9 atoms): 1,769 s on 8 vCPUs (AMD EPYC).", "ωB97X-D3(BJ) relaxation of a complex, its vibrations, and single points in four functionals, in PySCF (9 atoms): 680 s on 8 vCPUs (AMD EPYC).", "CCSD(T) in a triple-zeta basis, and MP2 in that and a quadruple-zeta one, in PySCF, 3 runs (7 to 9 atoms): 521 to 1,976 s each on 16 vCPUs (AMD EPYC).", "CCSD(T) in a triple-zeta basis, and MP2 in that and a quadruple-zeta one, in PySCF (2 atoms): 4 s on 4 vCPUs (AMD EPYC)."]}